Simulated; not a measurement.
{"subject": "Diffusion of N as an interstitial along the Σ5 (210)[001] symmetric tilt boundary of RuAl (CsCl type)", "series": ["Interstitials diffusing along the Σ5 (210)[001] symmetric tilt boundary of RuAl (CsCl type), in which the moving element changes", "Diffusion of N as an interstitial along grain boundaries of RuAl (CsCl type), in which the boundary changes"], "method": "Plane-wave PAW r²SCAN, at a cutoff of 510 eV, with no spin–orbit coupling, zero-point energy, tunnelling or entropy. The periodic cell has 204 sites and one defect, 8.9 Å from its images. Its size is fixed, as are the atoms at its second boundary, 11.6 Å away. The perfect crystal's cell has 128 sites, and meshes that are about as dense. A learned potential proposed the defect's forms and the hops between them, some of several atoms at once, within about 4.5 Å of the boundary. An optimiser of ours then relaxed on r²SCAN's forces the forms that might be lowest, and the forms and saddles of the lowest routes, aiming at 0.03 eV/Å, on 3 k-points and with a Gaussian smearing of 0.25 eV. Those runs had no spin. Hops in which atoms pass from site to site in a ring round the cell, or that take an antisite about half its width from the rest of the defect, were left out. Each relaxed hop was traced from end to end, in steps that move no atom by more than about 1 Å, so a short one may have no points but its ends and its top. No frequencies were calculated. Each energy is a single point on 20 k-points, with a search for lower electronic states, extrapolated from a smearing of 0.15 eV. There the program solves a few k-points and interpolates to the rest, and the search's trials take a coarser mesh. The other methods are such single points on r²SCAN's deciding structures, on 20 k-points, scaled to their own volume of RuAl: PBEsol (480 eV, lengths × 0.9975) and RPBE (480 eV, lengths × 1.0131). Lengths, charges and moments are r²SCAN's. A route is a chain of hops that carries N on without end, at least partly along the named direction, and its migration barrier is its highest point over that defect's lowest form. Each migration barrier counts from the lowest state in its own cell, so where the boundary binds the mover it can have a higher one than the crystal and still carry more.", "known_errors": "In random cases without a gap, a second search, twice as hard and on another potential, changed the easiest direction's value by 0.03 eV on average (2% of the mean value), and by over 0.1 eV in 4 of 32, and the other direction's by 0.02 eV on average (1% of the mean value), and by over 0.1 eV in 3 of 32. In tests, mostly of metals' grain boundaries, a new search in a cell of about twice the area changed the easiest direction's value by 0.15 eV on average (8% of the mean value), and by over 0.1 eV in 7 of 12, and the other direction's by 0.13 eV on average (6% of the mean value), and by over 0.1 eV in 3 of 11. One ordered boundary or interface at 0 K isn't a real one, which is more disordered and has many routes.", "lab_check": "Too few measurements could be compared to pass or fail our migration barriers in conducting compounds. The mean error of r²SCAN was 1.56 eV for 3 loosely measured activation energies of guests in films of TiN (205% of their size, with all of ours too high). Such measurements disagree widely, and a film may have open gaps between its grains.", "clean_boundary": {"method": "r²SCAN", "crystal": "CsCl type", "sigma": 5, "disorientation_deg": 36.87, "energy_J_m2": 1.198, "excess_volume_A": 0.22, "work_of_separation_J_m2": 3.83, "roomiest_hole_radius_A": 2.08, "roomiest_hole_radius_in_the_bulk_A": 1.67, "repeat_in_coincidence_cells": 2, "found_by": "A search of 1,671 trials on interatomic potentials, ranked by the learned PET-MAD, varied the grains' slide, the boundary's number of atoms and its repeat, at the crystal's composition. r²SCAN relaxed the lowest candidates, and this is the lowest of those that ended soundly, or the simplest that ties with it."}, "in_the_perfect_crystal": [{"defect": "N as an interstitial", "searched": {"PET-MAD": {"starts": 23, "forms": 2, "paths": 15}, "r²SCAN": {"forms": 2, "paths": 1}}, "forms": [{"form": "A", "N": {"neighbours_A": {"Al": [1.83, 1.83], "Ru": [2.1, 2.1, 2.1, 2.1]}, "next_atom_beyond_those_A": 3.36, "Voronoi_volume_A3": 8.0, "Bader_charge_e": -1.76}, "over_the_lowest_form_eV": {"r²SCAN": 0.0}}, {"form": "B", "N": {"neighbours_A": {"Ru": [1.79, 1.79], "Al": [2.21, 2.21, 2.21, 2.21]}, "next_atom_beyond_those_A": 3.33, "Voronoi_volume_A3": 8.7, "Bader_charge_e": -1.59}, "over_the_lowest_form_eV": {"r²SCAN": 1.58}}], "main_hops": [{"hop": 1, "between_forms": ["A", "B"], "atoms_that_move_A": [["N", 1.49]], "N_at_the_top": {"neighbours_A": {"Ru": [1.83, 1.83], "Al": [1.97, 1.97]}, "next_atom_beyond_those_A": 2.59, "Voronoi_volume_A3": 8.9, "Bader_charge_e": -1.58}, "top_over_its_two_ends_eV": {"r²SCAN": [1.97, 0.39]}, "top_over_the_lowest_form_eV": {"r²SCAN": 1.97}}], "lowest_route_in_any_direction": {"hops_in_a_repeat": 2, "repeat_A": 2.98, "highest_hop": 1, "migration_barrier_eV": {"r²SCAN": 1.97, "PBEsol": 1.8, "RPBE": 1.64}}}], "at_the_boundary": [{"defect": "N as an interstitial", "searched": {"PET-MAD": {"starts": 224, "forms": 73, "paths": 289}, "r²SCAN": {"forms": 12, "paths": 9, "further_tops_looked_at": 9}}, "forms": [{"form": "A", "N": {"height_A": 3.31, "neighbours_A": {"Al": [1.87, 1.9], "Ru": [2.08, 2.08, 2.13, 2.13]}, "next_atom_beyond_those_A": 3.31, "Voronoi_volume_A3": 8.4}, "over_the_lowest_form_eV": {"r²SCAN": 0.0}}, {"form": "B", "N": {"height_A": 0.9, "neighbours_A": {"Ru": [1.93, 1.94, 1.97, 1.97], "Al": [2.46, 2.46]}, "next_atom_beyond_those_A": 3.09, "Voronoi_volume_A3": 9.5}, "over_the_lowest_form_eV": {"r²SCAN": 0.12}}, {"form": "C", "N": {"height_A": 0.37, "neighbours_A": {"Ru": [1.99, 1.99, 2.06, 2.38], "Al": [2.06, 2.06]}, "next_atom_beyond_those_A": 2.91, "Voronoi_volume_A3": 9.4}, "over_the_lowest_form_eV": {"r²SCAN": 0.12}}, {"form": "D", "N": {"height_A": 0.7, "neighbours_A": {"Al": [1.84], "Ru": [1.92, 1.96, 1.97]}, "next_atom_beyond_those_A": 2.65, "Voronoi_volume_A3": 9.8}, "over_the_lowest_form_eV": {"r²SCAN": 0.16}}, {"form": "E", "N": {"height_A": 0.29, "neighbours_A": {"Al": [2.0, 2.0, 2.1, 2.1], "Ru": [2.3, 2.46]}, "next_atom_beyond_those_A": 2.5, "Voronoi_volume_A3": 9.1}, "over_the_lowest_form_eV": {"r²SCAN": 0.3}}, {"form": "F", "N": {"height_A": 0.07, "neighbours_A": {"Ru": [2.02, 2.03, 2.04, 2.14], "Al": [2.31, 2.31, 2.54, 2.55]}, "next_atom_beyond_those_A": 3.15, "Voronoi_volume_A3": 9.3}, "over_the_lowest_form_eV": {"r²SCAN": 0.48}}, {"form": "G", "N": {"height_A": 1.82, "neighbours_A": {"Al": [1.92, 1.92, 2.35, 2.35], "Ru": [2.1, 2.21, 2.37]}, "next_atom_beyond_those_A": 2.93, "Voronoi_volume_A3": 9.2}, "over_the_lowest_form_eV": {"r²SCAN": 0.8}}, {"form": "H", "N": {"height_A": 0.4, "neighbours_A": {"Al": [1.79, 1.79], "Ru": [2.04, 2.06, 2.12]}, "next_atom_beyond_those_A": 2.99, "Voronoi_volume_A3": 9.3}, "over_the_lowest_form_eV": {"r²SCAN": 1.37}}, {"form": "I", "N": {"height_A": 0.49, "neighbours_A": {"Al": [1.79, 1.79], "Ru": [2.0, 2.06, 2.13]}, "next_atom_beyond_those_A": 2.9, "Voronoi_volume_A3": 9.1}, "over_the_lowest_form_eV": {"r²SCAN": 1.46}}], "main_hops": [{"hop": 1, "between_forms": ["B", "D"], "atoms_that_move_A": [["N", 1.7]], "N_at_the_top": {"height_A": 1.12, "neighbours_A": {"Al": [1.82], "Ru": [1.9, 1.96, 2.07]}, "next_atom_beyond_those_A": 2.74, "Voronoi_volume_A3": 9.8}, "top_over_its_two_ends_eV": {"r²SCAN": [0.39, 0.34]}, "top_over_the_lowest_form_eV": {"r²SCAN": 0.51}}, {"hop": 2, "between_forms": ["I", "E"], "atoms_that_move_A": [["N", 2.53]], "N_at_the_top": {"height_A": 0.28, "neighbours_A": {"Al": [1.86, 1.86], "Ru": [1.92, 1.92]}, "next_atom_beyond_those_A": 2.63, "Voronoi_volume_A3": 9.3, "moment_muB": 0.08}, "top_over_its_two_ends_eV": {"r²SCAN": [0.23, 1.39]}, "top_over_the_lowest_form_eV": {"r²SCAN": 1.69}}, {"hop": 3, "between_forms": ["G", "I"], "atoms_that_move_A": [["N", 1.65]], "N_at_the_top": {"height_A": 1.0, "neighbours_A": {"Al": [1.88, 1.88], "Ru": [1.93, 1.98]}, "next_atom_beyond_those_A": 2.43, "Voronoi_volume_A3": 9.0}, "top_over_its_two_ends_eV": {"r²SCAN": [0.92, 0.25]}, "top_over_the_lowest_form_eV": {"r²SCAN": 1.72}}, {"hop": 4, "between_forms": ["C", "G"], "atoms_that_move_A": [["N", 3.11]], "N_at_the_top": {"height_A": 1.61, "neighbours_A": {"Al": [1.86, 1.86], "Ru": [1.94, 1.95]}, "next_atom_beyond_those_A": 2.74, "Voronoi_volume_A3": 9.7, "moment_muB": 0.08}, "top_over_its_two_ends_eV": {"r²SCAN": [1.65, 0.97]}, "top_over_the_lowest_form_eV": {"r²SCAN": 1.77}}, {"hop": 5, "between_forms": ["H", "F"], "atoms_that_move_A": [["N", 2.03]], "N_at_the_top": {"height_A": 0.21, "neighbours_A": {"Al": [1.84, 1.84], "Ru": [1.95, 1.96]}, "next_atom_beyond_those_A": 2.7, "Voronoi_volume_A3": 9.6}, "top_over_its_two_ends_eV": {"r²SCAN": [0.8, 1.69]}, "top_over_the_lowest_form_eV": {"r²SCAN": 2.17}}], "lowest_route_along_[001]": {"hops_in_a_repeat": 2, "repeat_A": {"[001]": 2.98, "[1-20]": 0.0}, "highest_hop": 1, "migration_barrier_eV": {"r²SCAN": 0.51, "PBEsol": 0.46, "RPBE": 0.35}}, "lowest_route_along_[1-20]": {"hops_in_a_repeat": 8, "repeat_A": {"[001]": 0.0, "[1-20]": 13.34}, "highest_hop": 5, "migration_barrier_eV": {"r²SCAN": 2.17, "PBEsol": 1.96, "RPBE": 1.77}}}], "result": {"in the perfect crystal": {"migration_barrier_eV": {"r²SCAN": 1.97, "PBEsol": 1.8, "RPBE": 1.64}}, "along [001]": {"migration_barrier_eV": {"r²SCAN": 0.51, "PBEsol": 0.46, "RPBE": 0.35}}, "along [1-20]": {"migration_barrier_eV": {"r²SCAN": 2.17, "PBEsol": 1.96, "RPBE": 1.77}}, "segregation_energy_eV_negative_if_bound": {"r²SCAN": -0.13, "PBEsol": -0.16, "RPBE": -0.13}, "easiest_top_over_the_lowest_state_in_the_perfect_crystal_eV": {"r²SCAN": 0.38, "PBEsol": 0.3, "RPBE": 0.22}, "easiest_direction_less_the_perfect_crystal_eV": {"r²SCAN": -1.47, "PBEsol": -1.34, "RPBE": -1.29}, "agreement": "The methods agree on the sign. In r²SCAN, PBEsol and RPBE the migration barrier is lower along the boundary. They span 0.18 eV, or 12% of the largest.", "with_the_segregation_energy_counted": {"about": "That difference plus the segregation energy is the change in the activation energy of the flux that this defect carries, while it's dilute and in equilibrium with the perfect crystal. A strongly bound one soon fills its sites, and then gains less. Another defect may carry more.", "easiest_direction_less_the_perfect_crystal_eV": {"r²SCAN": -1.59, "PBEsol": -1.5, "RPBE": -1.42}, "agreement": "The methods agree on the sign. In r²SCAN, PBEsol and RPBE that flux has a lower activation energy along the boundary. They span 0.17 eV, or 11% of the largest."}, "log10_rates": {"about": "The common logarithm of (kT/h) exp(−E/kT), per second, with that migration barrier as E. The prefactor is assumed, and entropies and correlation are left out, so it may be off by a few powers of ten. It's for a defect that is already there.", "at_100_C": {"easiest direction": {"r²SCAN": 6.0, "PBEsol": 6.7, "RPBE": 8.2, "spread": 2.2}, "perfect crystal": {"r²SCAN": -13.7, "PBEsol": -11.4, "RPBE": -9.3, "spread": 4.4}}, "at_400_C": {"easiest direction": {"r²SCAN": 9.3, "PBEsol": 9.7, "RPBE": 10.5, "spread": 1.2}, "perfect crystal": {"r²SCAN": -1.6, "PBEsol": -0.3, "RPBE": 0.9, "spread": 2.5}}}}, "structures": {"of": "N as an interstitial, at the boundary, relaxed in r²SCAN", "cell_A": [[8.9491, 0.0, 0.0], [0.0, 13.3405, 0.0], [0.0, 0.0, 23.1187]], "boundary_at_z_A": 11.56, "symbols": "Ru Al Al Ru Al Al Ru Al Ru Ru Al Ru Ru Al Al Ru Al Al Ru Al Ru Ru Al Ru Ru Al Al Ru Al Al Ru Al Ru Ru Al Ru Ru Al Al Ru Ru Al Al Ru Ru Al Al Ru Ru Al Al Ru Ru Al Al Ru Ru Al Al Ru Ru Al Ru Ru Al Al Ru Al Al Ru Ru Al Al Ru Ru Al Al Ru Ru Al Al Ru Ru Al Al Ru Ru Al Al Ru Ru Al Ru Al Al Ru Ru Al Al Ru Ru Al Al Ru Ru Al Al Ru Ru Al Al Ru Ru Al Al Ru Ru Al Ru Ru Al Al Ru Al Al Ru Ru Al Al Ru Ru Al Al Ru Ru Al Al Ru Ru Al Al Ru Ru Al Al Ru Ru Al Ru Al Al Ru Ru Al Al Ru Ru Al Al Ru Ru Al Al Ru Ru Al Al Ru Ru Al Al Ru Ru Al Ru Ru Al Al Ru Al Al Ru Ru Al Al Ru Ru Al Al Ru Ru Al Al Ru Ru Al Al Ru Ru Al Al Ru Ru Al N", "lowest_form_A": [[0.0, 10.87, 0.19], [1.49, 8.79, 0.24], [1.49, 2.02, 0.32], [0.0, 4.01, 0.53], [1.49, 5.8, 1.63], [1.49, 12.46, 1.63], [0.0, 7.88, 1.98], [1.49, 3.63, 21.25], [0.0, 8.16, 21.51], [0.0, 1.5, 21.61], [1.49, 12.79, 22.15], [1.49, 6.19, 22.34], [2.98, 10.87, 0.19], [4.47, 8.79, 0.24], [4.47, 2.02, 0.32], [2.98, 4.01, 0.53], [4.47, 5.8, 1.63], [4.47, 12.46, 1.63], [2.98, 7.88, 1.98], [4.47, 3.63, 21.25], [2.98, 8.16, 21.51], [2.98, 1.5, 21.61], [4.47, 12.79, 22.15], [4.47, 6.19, 22.34], [5.97, 10.87, 0.19], [7.46, 8.79, 0.24], [7.46, 2.02, 0.32], [5.97, 4.01, 0.53], [7.46, 5.8, 1.63], [7.46, 12.46, 1.63], [5.97, 7.88, 1.98], [7.46, 3.63, 21.25], [5.97, 8.16, 21.51], [5.97, 1.5, 21.61], [7.46, 12.79, 22.15], [7.46, 6.19, 22.34], [0.0, 1.16, 2.05], [1.49, 3.21, 2.72], [1.49, 9.86, 2.72], [-0.0, 11.79, 3.45], [0.0, 5.16, 3.46], [1.49, 7.19, 4.04], [1.49, 0.48, 4.11], [0.0, 2.47, 4.71], [-0.01, 9.17, 4.69], [1.49, 4.44, 5.44], [1.49, 11.11, 5.47], [-0.01, 6.48, 6.04], [0.0, 13.1, 6.1], [1.49, 1.8, 6.7], [1.49, 8.41, 6.51], [-0.0, 3.78, 7.43], [-0.0, 10.41, 7.52], [1.49, 5.78, 7.94], [1.49, 12.5, 8.08], [-0.0, 1.17, 8.74], [-0.02, 7.77, 8.82], [1.49, 3.09, 9.46], [1.49, 9.69, 10.04], [-0.01, 5.19, 9.94], [0.0, 11.84, 10.08], [1.49, 0.56, 10.6], [1.49, 7.11, 10.86], [0.0, 2.49, 11.76], [1.49, 4.56, 11.8], [1.49, 11.41, 11.95], [-0.01, 9.39, 12.15], [1.49, 7.57, 13.21], [1.49, 0.9, 13.2], [0.0, 5.48, 13.55], [-0.01, 12.2, 13.66], [1.49, 10.14, 14.3], [1.49, 3.5, 14.3], [-0.0, 1.56, 15.04], [-0.0, 8.19, 15.05], [1.49, 6.15, 15.62], [1.49, 12.87, 15.68], [-0.0, 10.86, 16.29], [0.0, 4.18, 16.29], [1.49, 8.89, 17.03], [1.49, 2.24, 17.09], [0.0, 6.84, 17.62], [0.0, 0.22, 17.65], [1.49, 11.53, 18.27], [1.49, 4.85, 18.27], [0.0, 9.55, 19.01], [0.0, 2.95, 19.12], [1.49, 7.52, 19.53], [1.49, 0.87, 19.6], [0.0, 12.18, 20.29], [0.0, 5.55, 20.37], [1.49, 10.26, 21.03], [2.98, 1.16, 2.05], [4.47, 3.21, 2.72], [4.48, 9.87, 2.72], [2.99, 11.79, 3.45], [2.98, 5.16, 3.46], [4.48, 7.19, 4.05], [4.47, 0.48, 4.11], [2.98, 2.47, 4.71], [3.0, 9.17, 4.69], [4.48, 4.44, 5.44], [4.49, 11.11, 5.5], [3.0, 6.48, 6.04], [2.98, 13.1, 6.1], [4.47, 1.8, 6.7], [4.49, 8.48, 6.68], [2.98, 3.78, 7.43], [2.99, 10.41, 7.52], [4.48, 5.8, 7.96], [4.48, 12.48, 8.06], [2.98, 1.17, 8.74], [3.0, 7.77, 8.81], [4.47, 3.09, 9.46], [4.5, 9.72, 9.74], [2.99, 5.19, 9.94], [2.98, 11.84, 10.08], [4.47, 0.56, 10.61], [4.5, 7.16, 10.8], [2.98, 2.49, 11.76], [4.47, 4.57, 11.8], [4.48, 11.36, 11.92], [3.0, 9.39, 12.14], [4.47, 7.56, 13.2], [4.48, 0.9, 13.2], [2.98, 5.48, 13.55], [2.99, 12.2, 13.66], [4.48, 10.14, 14.3], [4.47, 3.5, 14.3], [2.98, 1.56, 15.04], [2.98, 8.19, 15.05], [4.47, 6.15, 15.62], [4.48, 12.87, 15.68], [2.98, 10.86, 16.29], [2.98, 4.18, 16.29], [4.48, 8.89, 17.02], [4.47, 2.24, 17.09], [2.98, 6.84, 17.62], [2.98, 0.22, 17.65], [4.47, 11.53, 18.27], [4.47, 4.85, 18.26], [2.98, 9.55, 19.01], [2.98, 2.95, 19.12], [4.48, 7.52, 19.53], [4.47, 0.87, 19.6], [2.98, 12.18, 20.29], [2.98, 5.55, 20.37], [4.47, 10.26, 21.03], [5.97, 1.16, 2.05], [7.46, 3.21, 2.72], [7.45, 9.87, 2.72], [5.97, 11.8, 3.46], [5.97, 5.16, 3.46], [7.46, 7.19, 4.05], [7.46, 0.48, 4.11], [5.97, 2.47, 4.7], [5.97, 9.16, 4.7], [7.45, 4.44, 5.44], [7.44, 11.11, 5.5], [5.97, 6.49, 6.04], [5.97, 13.13, 6.09], [7.46, 1.8, 6.7], [7.44, 8.48, 6.68], [5.97, 3.78, 7.44], [5.97, 10.4, 7.56], [7.45, 5.8, 7.96], [7.45, 12.48, 8.06], [5.97, 1.17, 8.73], [5.96, 7.78, 8.8], [7.46, 3.09, 9.46], [7.44, 9.72, 9.74], [5.97, 5.18, 9.94], [5.97, 11.85, 10.07], [7.46, 0.56, 10.61], [7.42, 7.15, 10.8], [5.96, 2.49, 11.76], [7.46, 4.57, 11.8], [7.45, 11.36, 11.92], [5.97, 9.36, 12.12], [7.46, 7.56, 13.2], [7.46, 0.9, 13.2], [5.97, 5.48, 13.54], [5.97, 12.2, 13.65], [7.45, 10.14, 14.3], [7.46, 3.5, 14.3], [5.97, 1.57, 15.04], [5.97, 8.19, 15.04], [7.46, 6.15, 15.62], [7.45, 12.87, 15.68], [5.97, 10.86, 16.29], [5.97, 4.18, 16.28], [7.46, 8.89, 17.02], [7.46, 2.24, 17.09], [5.97, 6.84, 17.62], [5.97, 0.22, 17.65], [7.46, 11.53, 18.27], [7.46, 4.85, 18.26], [5.97, 9.55, 19.01], [5.97, 2.95, 19.12], [7.46, 7.52, 19.53], [7.46, 0.87, 19.6], [5.97, 12.18, 20.29], [5.97, 5.56, 20.37], [7.46, 10.26, 21.03], [1.49, 9.16, 8.25]], "top_of_the_easiest_route_A": [[0.0, 10.87, 0.19], [1.49, 8.79, 0.24], [1.49, 2.02, 0.32], [0.0, 4.01, 0.53], [1.49, 5.8, 1.63], [1.49, 12.46, 1.63], [0.0, 7.88, 1.98], [1.49, 3.63, 21.25], [0.0, 8.16, 21.51], [0.0, 1.5, 21.61], [1.49, 12.79, 22.15], [1.49, 6.19, 22.34], [2.98, 10.87, 0.19], [4.47, 8.79, 0.24], [4.47, 2.02, 0.32], [2.98, 4.01, 0.53], [4.47, 5.8, 1.63], [4.47, 12.46, 1.63], [2.98, 7.88, 1.98], [4.47, 3.63, 21.25], [2.98, 8.16, 21.51], [2.98, 1.5, 21.61], [4.47, 12.79, 22.15], [4.47, 6.19, 22.34], [5.97, 10.87, 0.19], [7.46, 8.79, 0.24], [7.46, 2.02, 0.32], [5.97, 4.01, 0.53], [7.46, 5.8, 1.63], [7.46, 12.46, 1.63], [5.97, 7.88, 1.98], [7.46, 3.63, 21.25], [5.97, 8.16, 21.51], [5.97, 1.5, 21.61], [7.46, 12.79, 22.15], [7.46, 6.19, 22.34], [0.0, 1.17, 2.05], [1.49, 3.22, 2.71], [1.49, 9.86, 2.74], [0.0, 11.8, 3.45], [0.0, 5.17, 3.47], [1.49, 7.21, 4.06], [1.49, 0.5, 4.09], [0.0, 2.5, 4.7], [0.0, 9.17, 4.73], [1.49, 4.46, 5.45], [1.49, 11.13, 5.48], [0.0, 6.52, 6.06], [-0.0, 13.14, 6.07], [1.49, 1.82, 6.69], [1.49, 8.51, 6.72], [-0.0, 3.8, 7.44], [-0.03, 10.44, 7.47], [1.49, 5.81, 7.97], [1.49, 12.5, 8.02], [-0.0, 1.16, 8.72], [0.01, 7.75, 8.86], [1.49, 3.07, 9.44], [1.57, 10.02, 9.31], [0.0, 5.14, 9.97], [-0.01, 11.88, 10.09], [1.5, 0.56, 10.59], [1.53, 7.01, 10.93], [-0.01, 2.44, 11.75], [1.49, 4.45, 11.82], [1.52, 11.33, 11.88], [0.03, 9.29, 12.09], [1.52, 7.49, 13.29], [1.49, 0.85, 13.19], [0.01, 5.43, 13.56], [-0.0, 12.13, 13.62], [1.5, 10.11, 14.3], [1.49, 3.46, 14.33], [-0.0, 1.52, 15.03], [-0.01, 8.17, 15.05], [1.49, 6.12, 15.65], [1.49, 12.83, 15.66], [0.0, 10.84, 16.28], [-0.0, 4.15, 16.29], [1.49, 8.87, 17.03], [1.49, 2.22, 17.09], [-0.0, 6.83, 17.62], [-0.0, 0.2, 17.64], [1.49, 11.51, 18.27], [1.49, 4.84, 18.27], [-0.0, 9.54, 19.01], [0.0, 2.94, 19.12], [1.49, 7.51, 19.53], [1.49, 0.85, 19.6], [0.0, 12.17, 20.29], [0.0, 5.55, 20.37], [1.49, 10.26, 21.03], [2.98, 1.17, 2.05], [4.48, 3.22, 2.71], [4.48, 9.86, 2.74], [2.98, 11.8, 3.45], [2.98, 5.17, 3.47], [4.47, 7.2, 4.06], [4.48, 0.5, 4.09], [2.98, 2.5, 4.7], [2.98, 9.17, 4.72], [4.47, 4.46, 5.45], [4.5, 11.13, 5.46], [2.98, 6.51, 6.05], [2.99, 13.14, 6.06], [4.47, 1.82, 6.69], [4.47, 8.48, 6.71], [2.98, 3.8, 7.43], [3.04, 10.44, 7.44], [4.46, 5.83, 7.97], [4.49, 12.5, 8.03], [2.99, 1.17, 8.72], [2.99, 7.76, 8.82], [4.48, 3.07, 9.45], [4.46, 9.73, 9.63], [2.99, 5.14, 9.96], [3.01, 11.88, 10.06], [4.5, 0.56, 10.59], [4.49, 7.14, 10.8], [2.99, 2.44, 11.75], [4.48, 4.52, 11.81], [4.48, 11.3, 11.89], [2.99, 9.32, 12.15], [4.46, 7.52, 13.21], [4.48, 0.86, 13.2], [2.97, 5.43, 13.54], [2.99, 12.16, 13.63], [4.47, 10.1, 14.29], [4.48, 3.46, 14.31], [2.98, 1.52, 15.03], [2.99, 8.16, 15.07], [4.47, 6.11, 15.63], [4.47, 12.84, 15.67], [2.98, 10.84, 16.29], [2.99, 4.16, 16.29], [4.48, 8.87, 17.04], [4.47, 2.22, 17.09], [2.98, 6.82, 17.63], [2.98, 0.2, 17.64], [4.47, 11.52, 18.28], [4.48, 4.83, 18.27], [2.98, 9.54, 19.01], [2.98, 2.94, 19.12], [4.48, 7.51, 19.53], [4.47, 0.85, 19.6], [2.98, 12.17, 20.29], [2.98, 5.55, 20.37], [4.47, 10.26, 21.03], [5.97, 1.17, 2.05], [7.46, 3.22, 2.71], [7.46, 9.86, 2.74], [5.97, 11.8, 3.44], [5.97, 5.17, 3.47], [7.46, 7.2, 4.06], [7.46, 0.5, 4.09], [5.97, 2.5, 4.7], [5.97, 9.16, 4.72], [7.46, 4.46, 5.45], [7.44, 11.13, 5.48], [5.97, 6.51, 6.06], [5.97, 13.15, 6.07], [7.46, 1.83, 6.69], [7.47, 8.49, 6.72], [5.96, 3.8, 7.43], [5.96, 10.41, 7.52], [7.46, 5.81, 7.97], [7.45, 12.48, 8.04], [5.97, 1.17, 8.71], [5.97, 7.78, 8.83], [7.46, 3.08, 9.45], [7.44, 9.77, 9.59], [5.96, 5.16, 9.95], [5.96, 11.84, 10.05], [7.44, 0.56, 10.59], [7.39, 7.11, 10.82], [5.97, 2.46, 11.76], [7.46, 4.53, 11.81], [7.44, 11.3, 11.89], [5.97, 9.31, 12.12], [7.46, 7.51, 13.22], [7.46, 0.85, 13.2], [5.97, 5.44, 13.55], [5.96, 12.15, 13.62], [7.42, 10.12, 14.33], [7.45, 3.46, 14.31], [5.97, 1.52, 15.03], [5.96, 8.15, 15.04], [7.46, 6.12, 15.63], [7.46, 12.83, 15.67], [5.95, 10.84, 16.29], [5.97, 4.16, 16.29], [7.45, 8.88, 17.03], [7.46, 2.22, 17.09], [5.97, 6.82, 17.62], [5.96, 0.2, 17.65], [7.46, 11.51, 18.27], [7.46, 4.83, 18.27], [5.97, 9.54, 19.01], [5.97, 2.93, 19.12], [7.46, 7.51, 19.53], [7.46, 0.85, 19.6], [5.97, 12.17, 20.29], [5.97, 5.55, 20.37], [7.46, 10.26, 21.03], [0.92, 8.74, 10.44]]}, "run_times": ["search for forms and paths on the learned potential PET-MAD (205 atoms): 4,449 s on 16 vCPUs (AMD EPYC).", "r²SCAN relaxations of forms, paths and saddles in the DFT code, 23 runs (205 atoms): 75 to 1,354 s each on 16 vCPUs (AMD EPYC, AMD EPYC 9755, Intel Xeon, Intel Xeon 6975P-C).", "search for forms and paths on the learned potential PET-MAD, 8 runs (129 to 205 atoms): 3 to 2,962 s each on 8 vCPUs (AMD EPYC, Intel Xeon).", "r²SCAN single point, with a search for lower electronic states, in the DFT code, 17 runs (129 to 205 atoms): 36 to 160 s each on one H100.", "PBEsol stresses of the perfect crystal, for its lattice, in the DFT code (2 atoms): 5 s on 16 vCPUs (AMD EPYC).", "PBEsol single point, with a search for lower electronic states, in the DFT code, 5 runs (129 to 205 atoms): 23 to 44 s each on one H100.", "RPBE stresses of the perfect crystal, for its lattice, in the DFT code (2 atoms): 5 s on 16 vCPUs (AMD EPYC).", "RPBE single point, with a search for lower electronic states, in the DFT code, 5 runs (129 to 205 atoms): 28 to 40 s each on one H100.", "r²SCAN single point, with a search for lower electronic states, in the DFT code, 2 runs (128 to 204 atoms): 307 to 791 s each on 16 vCPUs (AMD EPYC).", "PBEsol single point, with a search for lower electronic states, in the DFT code (204 atoms): 539 s on 16 vCPUs (Intel Xeon).", "RPBE single point, with a search for lower electronic states, in the DFT code (204 atoms): 524 s on 16 vCPUs (AMD EPYC).", "r²SCAN relaxations of forms, paths and saddles in the DFT code, 3 runs (129 atoms): 286 to 385 s each on 8 vCPUs (AMD EPYC, Intel Xeon).", "PBEsol single point, with a search for lower electronic states, in the DFT code (128 atoms): 22 s on one H200.", "RPBE single point, with a search for lower electronic states, in the DFT code (128 atoms): 21 s on one H200."]}